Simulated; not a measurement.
{"property": "segregation of a dopant, solute or vacancy to a planar fault", "host": "GaN", "host_structure": "wurtzite", "fault": "prismatic stacking fault on (1 1 -2 0), with a shift of 1/2[1 -1 0 1]", "guest": "Si on a site of N, at a charge of −1", "series": ["Guests on sites of N at the prismatic stacking fault on (1 1 -2 0), with a shift of 1/2[1 -1 0 1] in wurtzite GaN"], "definition": "A segregation energy is that of the cell with the guest at a site, less that with it at the reference, 12.0 Å from the fault's middle. A negative one means that the fault binds the guest. The cell has a uniform background of opposite charge, and no free carriers. The record is for this charge alone, which needn't be the stable one.", "method": "r²SCAN, with plane waves and PAW, in a fixed periodic cell of 240 sites, in which the faults lie 24 Å apart and the guest 10.4 Å from its images. The learned potential PET-MAD, which knows no charge, relaxed 24 starts, with the guest or its neighbours pushed off each site. r²SCAN relaxed every atom, from each ideal site and from a form off it, shaken and without symmetry. The plane waves faded out smoothly about a cutoff of 510 eV, with Gaussian smearing of 0.01 eV, and energies are taken to zero width. The k-mesh was 2×2×1, shifted off Γ. The DFT code's search for lower electronic states ran on each final structure, and included magnetic ones. HSE06 and PBEsol repeated the main sites as single points on r²SCAN's structures, at 480 and 480 eV. The structures were scaled by 1.000 for PBEsol, which brings the pure host to that functional's own volume. There is no spin–orbit coupling, and no vibration or temperature. Neighbours are listed out to 2.37 Å, or to 1.22 times the nearest one's distance if that is more.", "known_errors": "No segregation energy has been checked against a measurement. Wider or longer cells moved ten guests' energies by 0.003 eV (3%) on average, and at most by 0.019. A search with about three times the starts, and harder shakes, changed one of 32 cases drawn at random by over 0.01 eV: an interstitial H, by 0.08. None of those guests had a lone pair.", "segregation_energy_on_the_site_nearest_the_fault's_middle_eV": {"r2SCAN": -0.514, "HSE06": -0.503, "PBEsol": -0.552}, "agreement": "The methods agree on the sign. They span 0.049, or 9% of their mean size.", "sites": [{"height_ang": -0.92, "segregation_energy_eV": {"r2SCAN": -0.514, "HSE06": -0.503, "PBEsol": -0.552}, "r2SCAN": {"without_the_guest": {"neighbours_ang": "1 Ga at 1.902, 1 Ga at 1.942, 1 Ga at 1.960, 1 Ga at 2.017", "bader_charge_e": -1.67}, "neighbours_ang": "1 Ga at 2.204, 1 Ga at 2.209, 1 Ga at 2.245, 1 Ga at 2.466", "move_off_the_site_ang": 0.66, "bader_charge_e": -0.51, "gap_on_a_mesh_that_misses_the_band_edges_eV": 1.86}}, {"height_ang": -2.49, "segregation_energy_eV": {"r2SCAN": 0.074, "HSE06": 0.097, "PBEsol": 0.088}, "r2SCAN": {"without_the_guest": {"neighbours_ang": "1 Ga at 1.914, 1 Ga at 1.936, 2 Ga at 1.947", "bader_charge_e": -1.66}, "neighbours_ang": "1 Ga at 2.169, 2 Ga at 2.189, 1 Ga at 2.200", "move_off_the_site_ang": 0.05, "gap_on_a_mesh_that_misses_the_band_edges_eV": 1.92}}, {"height_ang": -4.07, "segregation_energy_eV": {"r2SCAN": 0.031}, "r2SCAN": {"without_the_guest": {"neighbours_ang": "2 Ga at 1.944, 2 Ga at 1.953", "bader_charge_e": -1.67}, "neighbours_ang": "2 Ga at 2.194, 2 Ga at 2.202", "move_off_the_site_ang": 0.03, "gap_on_a_mesh_that_misses_the_band_edges_eV": 1.99}}, {"height_ang": -5.66, "segregation_energy_eV": {"r2SCAN": -0.018}, "r2SCAN": {"without_the_guest": {"neighbours_ang": "3 Ga at 1.946, 1 Ga at 1.954", "bader_charge_e": -1.67}, "neighbours_ang": "3 Ga at 2.195, 1 Ga at 2.204", "move_off_the_site_ang": 0.04, "gap_on_a_mesh_that_misses_the_band_edges_eV": 2.01}}, {"height_ang": -10.44, "segregation_energy_eV": {"r2SCAN": 0.002}, "r2SCAN": {"without_the_guest": {"neighbours_ang": "3 Ga at 1.946, 1 Ga at 1.953", "bader_charge_e": -1.67}, "neighbours_ang": "3 Ga at 2.194, 1 Ga at 2.204", "move_off_the_site_ang": 0.04, "gap_on_a_mesh_that_misses_the_band_edges_eV": 1.98}}, {"height_ang": 12.03, "role": "the reference", "stands_at_eV": 0.0, "r2SCAN": {"without_the_guest": {"neighbours_ang": "3 Ga at 1.946, 1 Ga at 1.953", "bader_charge_e": -1.67}, "neighbours_ang": "3 Ga at 2.195, 1 Ga at 2.204", "move_off_the_site_ang": 0.04, "gap_on_a_mesh_that_misses_the_band_edges_eV": 1.98}}], "clean_fault_r2SCAN": {"energy_mJ_per_m2": 1021, "expansion_along_the_normal_ang": 0.185, "volume_for_each_site_ang3": 11.47}, "perfect_crystal_r2SCAN": {"space_group": "P6_3mc (186)", "unstrained_cell_to_which_the_indices_refer": {"a_ang": 3.184, "b_ang": 3.184, "c_ang": 5.184, "alpha": 90.0, "beta": 90.0, "gamma": 120.0}, "bulk_modulus_at_fixed_shape_and_sites_GPa": 197, "unstrained_gap_eV": 2.37}, "structures_r2SCAN": {"about": "The atoms are those nearest the guest, in Å from it, with z along the fault's normal.", "cell_ang": [[10.369, 0.0, 0.0], [0.0, 11.029, 0.0], [-2.592, 0.0, 24.063]], "at_a_height_of_-0.92_ang": ["Si 0.000 0.000 0.000", "Ga -0.778 0.385 -2.026", "Ga -0.792 -0.771 1.912", "Ga 2.148 -0.616 -0.214", "Ga -0.654 -2.366 -0.236", "Ga -0.645 2.866 -0.244", "N -0.023 2.216 -1.971", "N -0.020 -2.625 1.668", "N 2.697 -0.690 1.710", "N 2.676 0.266 -1.874", "Ga -3.206 -0.655 -0.222", "N -2.724 -0.710 1.722", "N -2.717 0.266 -1.878", "Ga 1.910 2.052 -1.820", "N -0.023 0.213 3.365", "N -0.023 2.956 1.644", "N -0.034 -0.642 -3.488", "Ga 1.920 -2.518 1.622"], "at_the_reference": ["Si 0.000 0.000 0.000", "Ga -0.741 -2.065 0.000", "Ga -0.743 1.025 1.792", "Ga -0.743 1.025 -1.792", "Ga 2.204 -0.002 0.000", "Ga -3.168 -0.002 0.000", "N 2.692 0.949 1.655", "N 2.692 0.949 -1.654", "N 2.692 -1.908 0.000", "N -0.021 2.845 1.672", "N -0.022 2.846 -1.671", "N -0.021 -2.861 1.647", "N -0.021 -2.861 -1.646", "N -2.702 -1.918 0.000", "N -2.703 0.954 1.664", "N -0.022 0.012 3.314", "N -0.022 0.013 -3.313", "N -2.703 0.954 -1.664"]}, "run_times": ["r²SCAN relaxation of the perfect crystal, in the DFT code (4 atoms): 12 s on 8 vCPUs (AMD EPYC).", "a search of a boundary's structures on the learned potential PET-MAD (60 atoms): 46 s on 16 vCPUs (AMD EPYC).", "r²SCAN relaxation of a fault, with single points of it and of the perfect crystal, in the DFT code (60 atoms): 368 s on 16 vCPUs (AMD EPYC).", "a search of a guest's sites and forms on the learned potential PET-MAD (240 atoms): 175 s on 16 vCPUs (AMD EPYC).", "r²SCAN runs of the wide cell without a guest, in the DFT code, 2 runs (240 atoms): 38 to 142 s each on 16 vCPUs (AMD EPYC, Intel Xeon).", "r²SCAN relaxation and single point of a guest at one site, in the DFT code, 12 runs (240 atoms): 472 to 1,512 s each on 16 vCPUs (AMD EPYC, Intel Xeon, Intel Xeon 6975P-C).", "HSE06 single points on r²SCAN's structures, in the DFT code (240 atoms): 4,643 s on 32 vCPUs (AMD EPYC 9755).", "PBEsol search for the perfect crystal's volume, in the DFT code (4 atoms): 4 s on 8 vCPUs (AMD EPYC).", "PBEsol single points on r²SCAN's structures, in the DFT code, 3 runs (240 atoms): 234 to 285 s each on 16 vCPUs (AMD EPYC, Intel Xeon)."]}